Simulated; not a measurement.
{"title": "Re dissolved in V₂AlC", "series": ["Guests in V₂AlC, between the sites", "Guests in V₂AlC, on the Al site", "Guests in V₂AlC, on the V site", "Re in conducting carbides, between the sites", "Re in conducting carbides, on a metal's site"], "method": "Plane-wave PAW DFT in our DFT code, in a neutral periodic cell of the ideal crystal, of fixed size, at 0 K, with no zero-point energy or spin–orbit coupling. The learned potential PET-OMat-S 1.0 proposed starting structures, and gives none of the values. r²SCAN relaxed them with quicker settings: a 2×2×2 k-mesh, a smearing of 0.2 eV, coarser grids, larger cores for a host's late metals, and plane waves that fade out around 390 eV. r²SCAN's energies are single points at those structures, on a 6×6×5 mesh (interpolated from a coarser one) with that cutoff at 450 eV and a search for lower electronic and magnetic states, and are extrapolated from a smearing of 0.1 eV to none. PBEsol, RPBE and optB86b-vdW gave single points on the coarse mesh, with spin only where r²SCAN has moments and with those structures stretched to each one's own lattice, and take r²SCAN's correction for the mesh.", "definitions": "A solution energy is that of putting one guest atom in the crystal, and is positive where that costs energy. The guest comes from hexagonal close-packed Re. A removed host atom joins its own pure element (body-centred cubic V; face-centred cubic Al; diamond), so energies for different sites aren't for one equilibrium. A relaxation volume is by how much the defect would swell the crystal at a fixed shape (which the bulk modulus also assumes), from the cell's pressure. The strain energy is roughly what that swelling would take off the solution energy, and hasn't been taken off.", "known_errors": "These solution energies haven't been checked against measurements. In tests, a final mesh 1.6 times as dense moved 9 solution energies by 0.03 eV on average (0.9% of their size, and 0.06 eV at most). Cells of twice the size moved 15 solution energies by 0.05 eV on average (1.4% of their size, and 0.19 eV at most). VASP in our DFT code's place moved 9 solution energies by 0.01 eV on average (0.3% of their size, and 0.03 eV at most).", "host": {"name": "V₂AlC", "structure": "layered MAX phase", "space_group": "P6_3/mmc (194)", "r²SCAN lattice constants, Å": [2.886, 2.886, 13.119], "r²SCAN bulk modulus, GPa": 185, "supercell": "128 sites, at least 11.54 Å from their images", "formation energy, eV per atom": {"r²SCAN": -0.62, "PBEsol": -0.58, "RPBE": -0.56, "optB86b-vdW": -0.57}}, "sites": {"on the V site": {"solution energy, eV": {"against pure V": {"r²SCAN": 1.02, "PBEsol": 0.93, "RPBE": 0.92, "optB86b-vdW": 0.94}}, "agreement": "r²SCAN, PBEsol, RPBE and optB86b-vdW put it from 0.92 to 1.02 eV, a spread of 10% of r²SCAN's value.", "in r²SCAN": {"guest's nearest atoms' distances, Å": {"C": [2.07, 2.07, 2.07]}, "guest's moment, μB": 0.0, "relaxation volume, Å³": 1.6, "those distances in the perfect crystal, Å": {"C": [2.01, 2.01, 2.01]}, "guest's distance from the site, Å": 0.05, "largest move of a host atom, Å": 0.03, "strain energy of the fixed cell, eV": 0.0, "atoms around the guest (x y z from it, Å)": "C 1.46 0.84 -1.19; C -1.47 0.84 -1.19; C 0.00 -1.69 -1.19; Al 0.00 1.67 2.11; Al 1.45 -0.84 2.11; Al -1.45 -0.84 2.11; V 1.44 -0.84 -2.30; V 0.00 1.67 -2.30; V -1.45 -0.84 -2.30; V 1.44 2.50 -0.05; V 2.89 0.00 -0.05; V 1.45 -2.50 -0.05; V -1.44 2.50 -0.05; V -1.45 -2.50 -0.05; V -2.89 0.00 -0.05"}}, "on the Al site": {"solution energy, eV": {"against pure Al": {"r²SCAN": 0.96, "PBEsol": 1.06, "RPBE": 0.97, "optB86b-vdW": 1.01}}, "agreement": "r²SCAN, PBEsol, RPBE and optB86b-vdW put it from 0.96 to 1.06 eV, a spread of 10% of r²SCAN's value.", "in r²SCAN": {"guest's nearest atoms' distances, Å": {"V": [2.71, 2.71, 2.72, 2.72, 2.72, 2.72], "Al": [2.83, 2.83, 2.83, 2.83, 2.84, 2.84]}, "guest's moment, μB": 0.0, "relaxation volume, Å³": 0.0, "those distances in the perfect crystal, Å": {"V": [2.72, 2.72, 2.72, 2.72, 2.72, 2.72], "Al": [2.89, 2.89, 2.89, 2.89, 2.89, 2.89]}, "guest's distance from the site, Å": 0.01, "largest move of a host atom, Å": 0.06, "strain energy of the fixed cell, eV": 0.0, "atoms around the guest (x y z from it, Å)": "V 1.41 0.82 2.16; V 1.41 0.82 -2.17; V -1.43 0.82 2.16; V -0.01 -1.65 2.16; V -1.43 0.82 -2.16; V -0.01 -1.65 -2.16; Al 2.83 -0.01 0.00; Al 1.41 2.45 0.00; Al -1.42 2.45 0.00; Al 1.41 -2.45 0.00; Al -2.84 -0.01 0.00; Al -1.43 -2.45 0.00"}}, "added, as an interstitial": {"solution energy, eV": {"r²SCAN": 4.12, "PBEsol": 4.23, "RPBE": 3.92, "optB86b-vdW": 3.97}, "agreement": "r²SCAN, PBEsol, RPBE and optB86b-vdW put it from 3.92 to 4.23 eV, a spread of 8% of r²SCAN's value.", "in r²SCAN": {"form": "The guest lies off the sites, 0.89 Å from the nearest. Empty or shared site: Al (0.9 Å from the guest). An atom of Al (2.3 Å from the guest) lies off the sites, 2.26 Å from an atom of Al.", "guest's nearest atoms' distances, Å": {"Al": [2.29, 2.37, 2.51, 2.67], "V": [2.49, 2.49, 2.72, 2.73]}, "guest's moment, μB": 0.0, "relaxation volume, Å³": 17.8, "atoms around the guest (x y z from it, Å)": "Al 1.55 -1.68 0.00; Al -1.41 1.90 0.00; V -1.23 0.01 2.17; V -1.22 0.01 -2.17; Al 1.81 1.74 0.00; Al -2.54 -0.82 0.00; V 1.69 -0.01 2.14; V 1.69 -0.01 -2.14; V 0.23 2.44 -2.13; V 0.23 2.44 2.12; V 0.24 -2.53 2.12; V 0.25 -2.53 -2.13; C 0.25 0.80 -3.29; C 0.25 0.80 3.29", "strain energy of the fixed cell, eV": 0.12}}}, "run_times": ["r²SCAN relaxation of the perfect supercell, in our DFT code (128 atoms): 65 s on 16 vCPUs (AMD EPYC).", "r²SCAN single points at the full cutoff, on the fine mesh with a search for lower electronic states, and on the coarse mesh, in our DFT code (128 atoms): 1,076 s on 16 vCPUs (AMD EPYC).", "single points in PBEsol, RPBE, optB86b-vdW, in our DFT code (128 atoms): 137 s on 8 vCPUs (AMD EPYC).", "relaxations of a reference crystal or molecule in each functional, in our DFT code, 10 runs (1 to 8 atoms): 5 to 43 s each on 8 vCPUs (AMD EPYC).", "a search for single sites' forms with the learned potential PET-OMat-S 1.0, which only proposes structures, 2 runs (128 atoms): 51 to 53 s each on 4 vCPUs (Intel Xeon).", "r²SCAN relaxations of one site, in our DFT code, 2 runs (128 atoms): 260 to 273 s each on 8 vCPUs (AMD EPYC 9755).", "r²SCAN single points at the full cutoff, on the fine mesh with a search for lower electronic states, and on the coarse mesh, in our DFT code, 10 runs (128 to 129 atoms): 57 to 86 s each on one H100.", "single points in PBEsol, RPBE, optB86b-vdW, in our DFT code, 3 runs (128 to 129 atoms): 12 to 46 s each on one H100.", "a search for forms and paths with the learned potential PET-OMat-S 1.0, which only proposes structures (129 atoms): 5,659 s on 8 vCPUs (AMD EPYC).", "a stretch of the search for the lowest path, which is many r²SCAN relaxations and elastic bands, in our DFT code (129 atoms): 607 s on one H100."]}